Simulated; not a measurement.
{"series": "Adsorption of light diatomic gases on bare β-Ga₂O₃(010)", "what_changes": "the molecule", "about": "These values are gathered from the members' own records, and the series may have further members that aren't given here. A pair of members is compared in the methods that have both. The methods disagree on it if two put it in opposite orders, each by more than any stated margin, and it's otherwise too close to tell if one is within that margin. Signs are counted likewise. A percentage is null where the mean size is within the margin. Agreement between methods doesn't show that they're right.", "quantities": [{"quantity": "adsorption energy, in eV", "methods_and_checks": ["Plane-wave PAW DFT, with one adsorbate in a periodic slab's cell. A learned potential proposed the poses, r²SCAN+rVV10 relaxed the best, and the other functionals took its lowest structure, which they relaxed again on metals and left as it was elsewhere, so another form may be lower in them. Each value is for the lowest structure found in which the adsorbate stays whole, counted from the clean slab and the free adsorbate, and is negative for binding. A member that reacted in every start, or in effect in its lowest structure, is missing. Reactions weren't searched for and no barrier was calculated, so a member with no remark on a lower product may be only metastable too. Members can also differ in their cell, as each one's coverage shows, and unlike surfaces in their slab's thickness and in how fully they're ended."], "members": [{"member": "H2", "note": "0.7 per nm²; H partly bonded to the surface's Ga at 2.15 Å; counted from a metastable form of the clean slab; the search also met a lower product of a reaction, at -1.06 eV in r²SCAN+rVV10", "r²SCAN+rVV10": -0.26, "rev-vdW-DF2": -0.17, "RPBE-D3": -0.15, "HSE06-D3": -0.26, "ωB97M-V": -0.25}, {"member": "N2", "note": "0.7 per nm²; N bonded to the surface's Ga at 2.29 Å; counted from a metastable form of the clean slab", "r²SCAN+rVV10": -0.4, "rev-vdW-DF2": -0.28, "RPBE-D3": -0.21, "HSE06-D3": -0.35, "ωB97M-V": -0.37}, {"member": "CO", "note": "0.7 per nm²; C bonded to the surface's O at 1.29 Å, with 2 Ga–O bonds of the slab opened; counted from a metastable form of the clean slab", "r²SCAN+rVV10": -1.5, "rev-vdW-DF2": -1.39, "RPBE-D3": -1.21, "HSE06-D3": -1.52, "ωB97M-V": -1.2}, {"member": "NO", "note": "0.7 per nm²; N bonded to the surface's O at 1.31 Å, with 2 Ga–O bonds of the slab opened; counted from a metastable form of the clean slab; its class is unchecked against measurements", "r²SCAN+rVV10": -0.92, "rev-vdW-DF2": -0.78, "RPBE-D3": -0.43, "HSE06-D3": -0.76, "ωB97M-V": -0.65}, {"member": "O2", "note": "0.7 per nm²; O bonded to the surface's Ga at 1.97 Å; counted from a metastable form of the clean slab; on a denser k-mesh than usual; this state may have a partly filled band, so its energy may depend more than usual on the coverage; its class is unchecked against measurements; its own record has a doubt", "r²SCAN+rVV10": -0.42, "rev-vdW-DF2": -0.45, "RPBE-D3": -0.19}], "agreement": {"margin": 0.05, "all methods": {"on_each_member's_sign": {"agree": 5, "disagree": 0}, "on_each_pair's_order": {"agree": 8, "disagree": 0, "too_close_to_tell": 2}}, "rev-vdW-DF2 against r²SCAN+rVV10": {"on_each_member's_sign": {"agree": 5, "disagree": 0}, "on_each_pair's_order": {"agree": 9, "disagree": 0, "too_close_to_tell": 1}, "mean_difference": 0.086, "mean_absolute_difference_as_percent_of_the_mean_size": 14.0, "mean_absolute_difference_in_changes_between_members_as_percent_of_their_mean_size": 12.3}, "RPBE-D3 against r²SCAN+rVV10": {"on_each_member's_sign": {"agree": 5, "disagree": 0}, "on_each_pair's_order": {"agree": 8, "disagree": 0, "too_close_to_tell": 2}, "mean_difference": 0.262, "mean_absolute_difference_as_percent_of_the_mean_size": 37.4, "mean_absolute_difference_in_changes_between_members_as_percent_of_their_mean_size": 28.7}, "HSE06-D3 against r²SCAN+rVV10": {"on_each_member's_sign": {"agree": 4, "disagree": 0}, "on_each_pair's_order": {"agree": 6, "disagree": 0}, "mean_difference": 0.0475, "mean_absolute_difference_as_percent_of_the_mean_size": 7.5, "mean_absolute_difference_in_changes_between_members_as_percent_of_their_mean_size": 13.9}, "ωB97M-V against r²SCAN+rVV10": {"on_each_member's_sign": {"agree": 4, "disagree": 0}, "on_each_pair's_order": {"agree": 6, "disagree": 0}, "mean_difference": 0.153, "mean_absolute_difference_as_percent_of_the_mean_size": 19.8, "mean_absolute_difference_in_changes_between_members_as_percent_of_their_mean_size": 26.2}}}]}